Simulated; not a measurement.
{"material": "amorphous Si₇₅Y₁₉Al₆ oxide", "family": "silicate, aluminate and oxynitride glasses", "design": {"Al": 6, "Mg": 0, "Sr": 0, "La": 0, "Y": 19, "Sc": 0, "Ta": 0, "Ti": 0, "nitrogen": 0}, "nominal_atomic_percent": {"Si": 26.09, "Y": 6.61, "Al": 2.09, "O": 65.22}, "method": "One small cell of this glass, which a learned potential quenched from the melt. r²SCAN in the DFT code relaxed the atoms without spin, in a cell whose volume the potential had set, and HSE06 was run on the result. A gap lies between a cell's highest filled and lowest empty levels at Γ, so tail and defect states count. The formation energy is from the elements' crystals and O₂ and N₂ molecules, with no correction. The quench is many orders of magnitude faster than any real melt's, and the glass has no hydrogen or pores, so a deposited film may be denser or lighter. This composition may crystallise or unmix when it is really melted.", "check_against_measurements": "None of these values has been checked against measurements.", "atoms_in_the_cell": {"Al": 1, "O": 51, "Si": 21, "Y": 5}, "shows_crystalline_order": false, "formation_energy_ev_per_atom": -3.049, "r2scan_gap_ev": 4.552, "hse06_gap_ev": 5.622, "relaxation": {"converged": true, "steps": 7, "energy_change_ev": -0.142, "largest_force_left_ev_per_angstrom": 0.049}, "structure_from_the_learned_potential": {"cubic_cell_side_angstrom": 10.454, "positions_angstrom": {"Al": [[2.446, 9.696, 4.316]], "O": [[7.168, 4.092, 2.146], [8.113, 8.634, 6.136], [6.239, 9.749, 9.021], [8.862, 4.067, 8.276], [3.013, 0.779, 5.027], [0.486, 3.639, 4.061], [5.365, 6.473, 2.933], [8.311, 9.232, 3.196], [2.413, 7.364, 1.931], [8.776, 3.72, 5.701], [10.22, 7.482, 7.128], [2.492, 6.516, 9.572], [7.095, 1.941, 3.967], [7.567, 5.658, 4.147], [8.007, 6.024, 6.847], [3.143, 4.295, 0.354], [0.127, 1.562, 5.519], [4.831, 6.099, 0.45], [7.744, 8.938, 0.624], [4.394, 0.904, 0.368], [3.866, 0.402, 8.304], [8.295, 1.028, 6.906], [4.588, 2.277, 2.616], [6.433, 3.905, 7.093], [4.668, 8.705, 7.06], [1.567, 8.935, 0.075], [3.986, 2.839, 6.709], [0.231, 10.162, 7.466], [7.971, 6.812, 1.859], [2.035, 8.488, 7.95], [9.625, 4.922, 2.324], [8.79, 10.408, 9.267], [8.094, 7.884, 8.68], [6.76, 1.636, 1.376], [10.192, 8.186, 1.689], [4.013, 8.622, 9.655], [1.079, 3.145, 1.457], [5.163, 4.505, 4.406], [0.793, 4.145, 9.476], [5.843, 10.145, 5.254], [5.211, 10.058, 2.379], [3.875, 8.634, 4.38], [4.31, 5.005, 8.419], [5.776, 7.209, 5.375], [5.067, 2.666, 9.049], [0.687, 3.677, 6.821], [1.321, 9.004, 5.463], [1.758, 9.728, 2.7], [2.433, 2.155, 9.594], [9.191, 2.377, 2.393], [10.356, 1.903, 8.491]], "Si": [[7.714, 9.224, 9.507], [5.25, 1.047, 1.727], [8.585, 8.35, 1.906], [5.945, 5.949, 4.373], [3.967, 1.573, 9.459], [8.564, 7.509, 7.15], [10.277, 3.127, 5.462], [1.32, 8.538, 1.681], [10.373, 3.499, 2.544], [7.973, 4.431, 6.948], [8.119, 5.427, 2.634], [2.44, 8.128, 9.452], [0.798, 8.705, 6.93], [5.09, 8.709, 5.471], [1.802, 3.397, 0.038], [10.36, 3.513, 8.291], [9.406, 0.65, 7.959], [7.568, 2.465, 2.518], [4.95, 3.656, 7.738], [3.758, 5.557, 9.853], [4.773, 9.456, 8.458]], "Y": [[4.44, 8.093, 1.907], [8.028, 10.407, 4.975], [1.966, 1.402, 6.765], [4.815, 4.494, 2.121], [4.944, 1.917, 4.829]]}}, "structure_relaxed_by_dft": {"cubic_cell_side_angstrom": 10.454, "positions_angstrom": {"Al": [[2.434, 9.667, 4.293]], "O": [[7.173, 4.1, 2.17], [8.133, 8.653, 6.191], [6.229, 9.702, 9.023], [8.865, 4.086, 8.287], [3.022, 0.753, 5.008], [0.495, 3.657, 4.073], [5.414, 6.521, 2.907], [8.273, 9.164, 3.193], [2.442, 7.354, 1.87], [8.795, 3.727, 5.712], [10.215, 7.461, 7.143], [2.497, 6.513, 9.52], [7.104, 1.927, 3.968], [7.594, 5.725, 4.129], [7.99, 6.027, 6.84], [3.125, 4.31, 0.328], [0.155, 1.575, 5.491], [4.832, 6.096, 0.425], [7.73, 8.95, 0.637], [4.409, 0.912, 0.392], [3.885, 0.422, 8.326], [8.3, 1.041, 6.873], [4.624, 2.327, 2.622], [6.448, 3.905, 7.108], [4.621, 8.724, 7.054], [1.513, 8.911, 0.049], [4.031, 2.821, 6.69], [0.182, 10.155, 7.447], [7.981, 6.787, 1.799], [2.021, 8.509, 7.93], [9.641, 4.938, 2.339], [8.761, 10.384, 9.258], [8.1, 7.844, 8.711], [6.785, 1.636, 1.379], [10.194, 8.154, 1.703], [3.975, 8.619, 9.652], [1.095, 3.164, 1.488], [5.203, 4.566, 4.394], [0.77, 4.11, 9.499], [5.828, 10.148, 5.267], [5.192, 10.12, 2.443], [3.863, 8.613, 4.372], [4.304, 4.993, 8.394], [5.788, 7.236, 5.381], [5.079, 2.682, 9.068], [0.687, 3.661, 6.844], [1.296, 9.047, 5.47], [1.783, 9.691, 2.67], [2.444, 2.14, 9.637], [9.198, 2.39, 2.426], [10.317, 1.886, 8.502]], "Si": [[7.71, 9.194, 9.511], [5.274, 1.078, 1.75], [8.583, 8.324, 1.893], [5.977, 6.007, 4.355], [3.985, 1.58, 9.487], [8.562, 7.507, 7.175], [10.295, 3.137, 5.475], [1.32, 8.503, 1.659], [10.37, 3.514, 2.565], [7.983, 4.434, 6.955], [8.129, 5.44, 2.625], [2.407, 8.122, 9.434], [0.763, 8.703, 6.926], [5.066, 8.713, 5.472], [1.803, 3.39, 0.051], [10.35, 3.488, 8.297], [9.365, 0.642, 7.952], [7.571, 2.472, 2.528], [4.96, 3.645, 7.736], [3.761, 5.56, 9.825], [4.752, 9.447, 8.466]], "Y": [[4.445, 8.141, 1.915], [8.028, 10.37, 4.961], [1.93, 1.323, 6.723], [4.81, 4.551, 2.138], [4.971, 1.862, 4.82]]}}, "run_times": ["a learned potential's quench at 7 K/ps in LAMMPS, 4 melts to a run, 4 runs (400 to 402 atoms): 3,892 to 8,270 s each on 4 vCPUs (AMD EPYC).", "a learned potential's quench of 6 small cells in LAMMPS (78 atoms): 464 s on 4 vCPUs (AMD EPYC).", "r²SCAN relaxation, 6 runs (78 to 83 atoms): 27 to 90 s each on 16 vCPUs (AMD EPYC).", "r²SCAN single point, 6 runs (78 to 83 atoms): 6 to 12 s each on 16 vCPUs (AMD EPYC).", "HSE06 single point, 6 runs (78 to 83 atoms): 15 to 22 s each on 16 vCPUs (AMD EPYC, Intel Xeon)."]}